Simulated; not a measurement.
{"what": "One Ar atom of 75 eV hits Si(100)-(2×1), with one Cl on each dimer atom, along the normal, as an ion from a plasma would", "aimed_at": "a point 0.1 Å from the middle of the widest gap between the top atoms", "series": "Other records change one of the energy, the projectile, the angle, the aim and the surface.", "method": "Born–Oppenheimer dynamics on r²SCAN forces from plane-wave PAW DFT in VASP, at a cutoff of 400 eV, with the PAW files Si_GW, H_GW, Cl_h and Ar_GW, the Γ point, Gaussian smearing of 0.08 eV and no dipole correction. Our script moved the atoms by velocity Verlet, with a varying time step. The slab was relaxed in r²SCAN, to forces of 0.03 eV/Å, and starts at rest, with no thermal or zero-point motion. The Ar arrives as a neutral atom with 75 eV far from the surface, and stands for an ion that has been neutralised on its way in. The atoms at the slab's back are on weak springs, with friction and a mass of at least 16 daltons, so that they take up the shock as a deep solid would. Atoms over 6.1 Å to the side of the first contact have a weaker friction, which takes up what would have spread sideways, unless the projectile has touched them or they're off their sites. Spin-polarised states are tried as atoms come loose. They're also tried every 70 steps while a bond is broken. If a trial's state is lower, and the atom or group that gains the moment is loose, that gets the difference back as motion, having been pulled back by too high a state. Otherwise the difference is lost. Whatever comes clear of the slab is taken out of the cell, and its energy is corrected for the rest of its way by calculating it and the slab apart. The run ends 60 fs after the last atom had 1 eV or was on its way out, or at a limit of time or steps. It goes on for up to 510 fs after the hardest collision while a halogen, or a projectile heavier than He, is driven in and most of the energy is potential, since it may then rebound. If a bond has changed, an atom other than H is over 2 Å from its place, or the slab has gained or lost an atom, it's then relaxed with its back held, which is a sudden quench.", "surface": "The slab was cut from the bulk crystal, with 7 atomic layers and an H-capped back. The lowest 2 layers and their H are held. For this impact it was repeated sideways, to 2 times the area and thickened by 2.7 Å of its crystal. The cell is Si₁₄₄Cl₁₆H₃₂, over 236 Å², and 13.6 Å thick. Here only 64 atoms count as its back, and the rest are free.", "known_errors": "This is one trajectory, and no yield or mean. The first collision changes smoothly with the aim and the energy, but what leaves and what damage stays can change wholly with a shift of a few tenths of an Å, as a real surface's vibrations would bring. The surface is undamaged, where one under a plasma is soon disordered. The electrons stay in their ground state, so an ion's neutralisation energy and any heating of the electrons are left out. Along the part of its path that lies no more than 1 Å outside the slab, Lindhard and Scharff's formula puts the projectile's loss to them at 3.1 eV (4% of its energy), which is only a rough guide for so slow an atom. The usual cells' sizes and frictions were tested with the learned potential NEP89 and a ZBL repulsion, on 780 impacts of Ar at 25 to 75 eV on 13 surfaces, against cells of about 800 to 1,500 atoms, which for the amorphous ones were wider but no deeper. The projectile's fate was the same in 97%, and the energy that it kept differed by a mean 0.4% of the impact's. Where either cell lost an atom off its top, both lost as many in about 70%. The counts of broken bonds differed by 28% of their mean. This sort of impact hasn't been checked against measurements.", "depths": "Depths count down from the host's top, which is the highest atom of its own elements in the slab at rest, outside any loose molecule, and are negative above that. Bonds are judged by distance.", "first_atoms_near_the_line_of_flight_in_r²SCAN": [{"atom": "Si", "depth_Å": 1.21, "off_the_line_by_Å": 1.9, "bonded_to": "4 Si", "its_shortest_bond_Å": 2.35}, {"atom": "Si", "depth_Å": 2.45, "off_the_line_by_Å": 0.15, "bonded_to": "4 Si", "its_shortest_bond_Å": 2.37}, {"atom": "Si", "depth_Å": 3.84, "off_the_line_by_Å": 1.83, "bonded_to": "4 Si", "its_shortest_bond_Å": 2.37}, {"atom": "Si", "depth_Å": 6.65, "off_the_line_by_Å": 1.8, "bonded_to": "4 Si", "its_shortest_bond_Å": 2.34}], "outcome_in_r²SCAN": "The Ar hasn't left by the end, when it's 3.2 Å beneath the host's top, with 0.0 eV of kinetic energy. Knocked out through the back: Si. The impact reaches the slab's back, so the slab wasn't relaxed.", "the_trajectory_in_r²SCAN": {"fs": 544, "steps": 286, "the_projectile's_greatest_depth_Å": 3.92, "its_closest_approaches_Å": {"Cl": 2.6, "Si": 1.27}, "falls_to_a_lower_electronic_state": ["0.04 eV at 50 fs", "0.25 eV at 89 fs, of which 0.23 went back into motion", "0.05 eV at 505 fs"], "what_came_clear": [{"what": "Si", "through": "the back", "clear_after_fs": 94, "from_depths_Å": [8.0], "kinetic_energy_far_away_eV": 50.16, "degrees_from_the_normal": 8, "cost_of_the_rest_of_its_way_when_taken_out_eV": 0.09}], "greatest_kinetic_energy_of_one_of_the_slab's_atoms_eV": {"Si": {"in_the_trajectory": 60.95, "from_a_head-on_collision_of_two_free_atoms": 72.72}, "Cl": {"in_the_trajectory": 0.12, "from_a_head-on_collision_of_two_free_atoms": 74.73}}, "where_the_energy_is_at_the_end_eV": {"the_motion_of_all_that_left": 50.16, "the_motion_of_all_that_stayed": 2.72, "potential_energy": 13.13, "taken_up_by_friction": 8.85, "lost_in_changes_of_electronic_state": 0.17, "lost_by_the_total's_error": -0.05}, "some_steps": {"columns": ["fs", "the projectile's depth, Å", "its kinetic energy, eV", "its nearest atom, Å", "the slab's kinetic energy, eV", "the potential energy, eV"], "rows": [[0.7, -4.61, 75.03, "Cl 3.72", 0.0, -0.03], [4.1, -3.96, 74.97, "Cl 3.28", 0.0, 0.03], [7.5, -3.31, 74.66, "Cl 2.92", 0.0, 0.38], [10.9, -2.66, 73.95, "Cl 2.68", 0.01, 1.12], [14.4, -2.01, 73.4, "Cl 2.60", 0.04, 1.67], [17.8, -1.36, 73.65, "Cl 2.68", 0.09, 1.38], [21.3, -0.71, 73.74, "Si 2.72", 0.14, 1.27], [24.7, -0.06, 71.63, "Si 2.32", 0.17, 3.37], [33.9, 1.44, 18.9, "Si 1.27", 21.74, 34.83], [44.3, 1.88, 1.71, "Si 2.39", 63.69, 9.74], [187.4, 3.92, 0.02, "Si 2.71", 5.2, 16.68], [355.4, 3.6, 0.04, "Si 3.06", 3.33, 15.0], [523.4, 3.31, 0.07, "Si 2.89", 2.93, 13.12]]}}, "the_hardest_collision": {"about": "The step with the greatest force on the projectile, before anything had left. Its potential energy counts from the slab at rest and the projectile far away, and is a single point in each method on r²SCAN's structures. ", "fs": 33.9, "depth_Å": 1.44, "nearest_atom": "Si", "distance_Å": 1.27, "r²SCAN_force_eV_per_Å": 114.5, "the_projectile's_kinetic_energy_eV": 18.9, "potential_energy_eV": {"r²SCAN": 34.83, "r²SCAN+rVV10": 34.64, "PBEsol": 33.65, "RPBE": 35.39}, "the_methods'_spread": "1.74 eV, which is 2% of the impact's energy"}, "starting_structure": {"about": "36 atoms at and beneath the first contact, relaxed in r²SCAN. All places are in Cartesian Å, with x and y from the aim, and z from the host's top. The line of flight crosses x = y = 0 at z = 0.00.", "cell": [[10.872, 10.872, 0.0], [-10.872, 10.872, 0.0], [0.0, 0.0, 27.6]], "r²SCAN_gap_on_these_k-points_eV": 1.22, "atoms": ["Cl -0.16 2.75 1.94", "Cl -2.88 0.03 1.94", "Cl 2.58 0.01 1.93", "Cl -0.14 -2.71 1.93", "Si -0.65 3.24 0.00", "Si -3.37 0.52 0.00", "Si 4.79 -2.20 0.00", "Si 2.07 -4.91 0.00", "Si 3.08 -0.49 0.00", "Si 0.36 -3.20 0.00", "Si -2.36 4.95 0.00", "Si -5.08 2.23 0.00", "Si -1.57 1.44 -1.21", "Si 1.15 4.16 -1.21", "Si -4.29 -1.28 -1.21", "Si 3.87 -3.99 -1.21", "Si 1.28 -1.41 -1.21", "Si 4.00 1.31 -1.21", "Si -1.44 -4.13 -1.21", "Si -4.16 4.03 -1.21", "Si -0.15 0.02 -2.45", "Si 2.57 2.74 -2.45", "Si -2.87 -2.70 -2.45", "Si 2.58 -2.70 -2.69", "Si -2.86 2.73 -2.69", "Si 5.29 0.01 -2.69", "Si 1.22 1.37 -3.84", "Si -1.50 -1.34 -3.84", "Si 3.94 -1.35 -4.02", "Si 1.22 -4.06 -4.02", "Si -1.50 4.09 -4.02", "Si -4.22 1.37 -4.02", "Si 2.55 0.04 -5.29", "Si -0.17 -2.68 -5.29", "Si -0.11 2.70 -5.29", "Si -2.83 -0.02 -5.29"]}, "run_times": ["r²SCAN relaxation in VASP (192 atoms): 1,309 s on 32 vCPUs (AMD EPYC).", "single points of a free atom or molecule in VASP, in several spin states (r²SCAN), 2 runs (1 atoms): 32 to 36 s each on 16 vCPUs (AMD EPYC, Intel Xeon).", "a leg of a r²SCAN trajectory in VASP, 9 runs (193 atoms): 2,977 to 8,118 s each on 32 vCPUs (AMD EPYC, Intel Xeon).", "single points in VASP (r²SCAN, r²SCAN+rVV10, PBEsol, RPBE), 2 runs (192 to 193 atoms): 635 to 684 s each on 32 vCPUs (AMD EPYC).", "single points of a free atom or molecule in VASP, in several spin states (r²SCAN, r²SCAN+rVV10, PBEsol, RPBE) (1 atoms): 54 s on 16 vCPUs (AMD EPYC).", "r²SCAN single point in VASP, with Bader's charges by critic2 (192 atoms): 836 s on 32 vCPUs (Intel Xeon)."]}